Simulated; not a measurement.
{"material": "Fd-3m ZnGa₂O₄(100) on Pnma SrHfO₃(010)", "family": "junctions of semiconductors and insulators", "design": {"substrate": "SrHfO3", "film": "ZnGa2O4", "fit": 1}, "method": "One abrupt interface between two stoichiometric slabs in vacuum, at 0 K, with the film strained to the substrate. Indices are on the axes of each space group's standard setting. Each crystal was relaxed beforehand in r²SCAN+rVV10 in VASP. The learned potential PET-MAD ranked its faces and endings, and with D3 chose the arrangement, and but for magnetic metals and some other magnets set the film's thinning and inner displacements and each slab's far face, which DFT holds as they are. r²SCAN+rVV10 in our DFT code (PAW, 480 eV, dipole correction) relaxed up to 6 Å on each side of the interface, and the same atoms of each slab alone, for up to three pairs of endings. The values are those of the pair with the highest work of separation less the cost of its two cuts, which is the potential's less what the bare slabs gain in DFT. Band edges are those of the unstrained bulk crystals in HSE06, plus any spin–orbit shift from r²SCAN in VASP, lined up by the atoms' potentials in each slab's middle, and followed to the interface along any field there.", "check_against_measurements": {"summary": "The valence offsets were compared with published measurements on 103 pairs, whatever face was measured, and the conduction offsets on 40, many of them derived from measured gaps. They were 0.91 and 0.93 eV off (root mean square). Half of the valence offsets were within 0.38 eV, but 19 missed by over 1 eV, and the worst by 3.9 eV. Sorted afterwards, those with a face that is said to be made neutral by a partly filled plane, or with a warning of a field, did no better than predicting no change, and those with a gap of over 6 eV were about 1.2 eV off. The work and the dipole are unchecked. About a fifth of the library was added after this comparison: most of its magnets, ordered alloys and semimetals, every crystal of over 24 atoms, and those with Pr, Nd or a noble gas.", "properties": {"valence offset": {"bar": "missed, with a mean error in a change of 0.92 eV, against a bar of 0.35 and 1.76 for predicting no change", "least_change_taken_as_resolved": "0.95 eV"}, "conduction offset": {"bar": "missed, with a mean error in a change of 0.70 eV, against a bar of 0.35 and 1.42 for predicting no change", "least_change_taken_as_resolved": "0.95 eV"}}}, "known_limit": "Our DFT code often warns that a k-mesh, which is shifted off Γ, lacks the crystal's symmetry. For 107 bulk crystals with that warning, the HSE06 gaps were within 0.1 eV of VASP's. Its effect on the slabs is untested.", "warnings": ["Nothing tests how far the two crystals would react in time, or whether this interface could be grown. Other faces, endings or oxygen contents can give very different values."], "caution": "Some of these results are doubtful; see the notes after them.", "substrate": {"formula": "SrHfO3", "space_group": "Pnma", "lattice_lengths_A": [5.779, 8.146, 5.761], "face": "(010)", "cells_in_the_ending": 1, "outer_planes_before_relaxing": "Hf₂O₂, O₂ at 0.6 Å, Sr₂O₂ at 2.3 Å", "on_the_relaxed_bare_face": "each element's outermost atom lies at a depth of 0.0 Å for O, 0.3 Å for Hf and 2.1 Å for Sr", "hse06_gap_eV": 5.74, "r2scan_rvv10_gap_without_spin_orbit_coupling_eV": 4.77, "spin_orbit_coupling_included": true, "bare_ionisation_energy_eV": 6.81, "bare_electron_affinity_eV": 1.06}, "film": {"formula": "ZnGa2O4", "space_group": "Fd-3m", "lattice_lengths_A": [8.322, 8.322, 8.322], "face": "(100)", "cells_in_the_ending": 1, "outer_planes_before_relaxing": "GaO₂, Zn at 1.1 Å, Ga₂O₄ at 2.2 Å (the cut goes through a plane of Ga₂O₄, and leaves it partly filled, with GaO₂)", "on_the_relaxed_bare_face": "each element's outermost atom lies at a depth of 0.0 Å for O, 0.6 Å for Ga and 1.3 Å for Zn", "note": "The lattice lengths are the unstrained crystal's, and the bare levels the strained film's.", "hse06_gap_eV": 4.42, "r2scan_rvv10_gap_without_spin_orbit_coupling_eV": 3.2, "spin_orbit_coupling_included": true, "bare_ionisation_energy_eV": 9.08, "bare_electron_affinity_eV": 4.66}, "fit": "1 cell of ZnGa₂O₄(100) on 1 of SrHfO₃(010), with [01-1] along [001], in 33.3 Å² and 113 atoms; the film is strained by −1.8% and −2.1% in the plane and +2.4% along its normal", "values": {"valence_offset_eV": -1.23, "conduction_offset_eV": -2.55, "work_of_separation_J_per_m2": 2.07, "shortest_distance_across_A": 1.9, "interface_dipole_eV": 1.04, "alignment": "staggered (type II), with the lower conduction edge in ZnGa₂O₄ and the higher valence edge in SrHfO₃"}, "standard_errors": {"work_of_separation_J_per_m2": 0.07, "valence_offset_eV": 0.37, "conduction_offset_eV": 0.37, "interface_dipole_eV": 0.38, "shortest_distance_across_A": 0.03}, "definitions": {"valence_offset_eV": "The film's valence edge less the substrate's.", "conduction_offset_eV": "The film's conduction edge less the substrate's.", "work_of_separation_J_per_m2": "The energy to part the interface into two relaxed slabs, with the film still strained.", "shortest_distance_across_A": "The shortest distance between an atom of the substrate and one of the film.", "interface_dipole_eV": "How far joining raises the film's levels against the substrate's, from where a common vacuum level puts them.", "standard_errors": "Rough allowances for tied endings, a field in a slab, charge in r²SCAN's bands or a semimetal's gap on the k-mesh. They aren't statistical, and leave out the method's own error."}, "search": ["the learned potential PET-MAD, with D3's dispersion, relaxed 64 placings of 4 pairs of endings, and has a work of separation of 2.13 J/m² for this one", "SrHfO₃ ends, before relaxing and in one cell of its face, in Hf₂O₂, O₂ at 0.6 Å, Sr₂O₂ at 2.3 Å", "ZnGa₂O₄ ends, before relaxing and in one cell of its face, in GaO₂, Zn at 1.1 Å, Ga₂O₄ at 2.2 Å (the cut goes through a plane of Ga₂O₄, and leaves it partly filled, with GaO₂)"], "other_endings": ["in the same DFT with ZnGa₂O₄ ending in another arrangement of the same planes, which ranks 0.16 J/m² behind: valence offset −1.97 eV, conduction offset −3.29 eV, dipole +0.28 eV and work of separation 1.94 J/m², with a bare ionisation energy of 9.06 eV for ZnGa₂O₄ and Ga–O nearest across (its joined cell's furthest atom, of Zn, moved 0.54 Å)", "in the same DFT with SrHfO₃ ending in Sr₂O₂, Hf₂O₂ at 1.9 Å, O₂ at 2.3 Å, which ranks 0.50 J/m² behind: valence offset −2.79 eV, conduction offset −4.12 eV, dipole +1.01 eV and work of separation 1.57 J/m², with a bare ionisation energy of 5.27 eV for SrHfO₃ and Ga–O nearest across (its joined cell's furthest atom, of O, moved 0.68 Å; less sure, for a rearranged bare slab)", "another pair of endings ties with the first, in this ranking or in the potential's alone, so its values could have come first"], "bonding": "shortest distance across 1.90 Å (Ga–O, the film's atom first); contacts within 1.17 times their covalent radii and 0.7 Å of both atoms' shortest: Ga–O 6.0 per nm² at 1.90–2.12 Å, O–Hf 6.0 per nm² at 2.08–2.12 Å", "structure": {"cell_A": [[5.761, 0.0, 0.0], [0.0, 5.779, 0.0], [0.0, 0.0, 53.76]], "symbols": "Sr Sr O O O O Hf Hf O O Sr Sr O O O O Hf Hf O O Sr Sr O O O O Hf Hf O O Sr Sr O O O O Hf Hf O O Sr Sr O O O O Hf Hf O O O O Ga Zn O O Ga Ga O O Zn O O Ga Ga O O Zn O O Ga Ga O O Zn O O Ga Ga O O Zn O O Ga Ga O O Zn O O Ga Ga O O Zn O O Ga Ga O O Zn O O Ga Ga O O Zn Ga O O", "substrate_atoms": 50, "positions_from_the_learned_potential_A": [[3.0, 0.22, 7.16], [5.65, 3.11, 7.16], [3.24, 2.73, 7.02], [5.4, 5.62, 7.02], [1.18, 1.71, 8.78], [1.71, 4.6, 8.78], [0.01, 0.02, 9.02], [2.87, 2.91, 9.02], [4.58, 4.08, 9.3], [4.07, 1.19, 9.3], [2.9, 5.63, 11.12], [5.74, 2.74, 11.12], [2.5, 2.99, 11.1], [0.39, 0.1, 11.1], [4.14, 1.26, 12.84], [4.5, 4.15, 12.84], [2.88, 2.89, 13.13], [0.0, 0.0, 13.13], [1.62, 4.52, 13.42], [1.26, 1.63, 13.42], [2.85, 0.14, 15.17], [0.03, 3.03, 15.17], [3.27, 2.81, 15.17], [5.37, 5.7, 15.17], [1.26, 1.63, 16.91], [1.62, 4.52, 16.91], [0.0, 0.0, 17.2], [2.88, 2.89, 17.2], [4.5, 4.15, 17.5], [4.14, 1.26, 17.5], [2.91, 5.64, 19.24], [5.73, 2.75, 19.24], [2.49, 2.97, 19.24], [0.39, 0.08, 19.24], [4.14, 1.26, 21.08], [4.51, 4.15, 20.9], [2.87, 2.9, 21.28], [0.01, 5.74, 21.31], [1.67, 4.57, 21.43], [1.24, 1.65, 21.58], [2.89, 0.03, 23.31], [5.71, 2.94, 23.37], [3.27, 3.15, 23.27], [5.45, 5.48, 23.34], [1.41, 1.5, 24.74], [1.67, 4.51, 25.16], [0.06, 0.01, 25.39], [2.77, 2.84, 25.24], [4.78, 4.0, 25.98], [4.31, 1.38, 25.12], [1.95, 5.69, 46.74], [3.42, 2.66, 46.23], [2.68, 4.27, 46.15], [2.01, 1.3, 45.47], [0.18, 4.21, 44.5], [3.35, 4.39, 44.33], [4.8, 5.66, 44.12], [4.61, 2.8, 44.49], [3.43, 1.3, 44.08], [0.27, 1.39, 44.37], [1.69, 4.32, 43.22], [4.73, 2.74, 42.32], [4.79, 0.08, 42.21], [0.41, 1.47, 42.18], [3.3, 1.42, 42.15], [1.83, 0.11, 42.05], [1.84, 2.77, 42.06], [4.73, 4.25, 41.1], [3.17, 1.44, 40.16], [0.51, 1.43, 40.16], [1.84, 2.88, 40.04], [1.84, 5.77, 40.04], [0.52, 4.32, 39.92], [3.17, 4.33, 39.92], [4.72, 1.43, 38.98], [1.84, 5.66, 38.03], [1.85, 2.99, 38.03], [3.28, 4.32, 37.91], [0.4, 4.32, 37.91], [4.73, 2.99, 37.79], [4.72, 5.66, 37.79], [1.84, 1.43, 36.85], [0.29, 4.33, 35.9], [3.4, 4.32, 35.9], [4.73, 5.77, 35.78], [4.72, 2.88, 35.78], [3.4, 1.43, 35.66], [0.29, 1.44, 35.66], [1.84, 4.32, 34.71], [4.72, 2.77, 33.77], [4.73, 0.1, 33.77], [0.4, 1.43, 33.65], [3.28, 1.43, 33.65], [1.85, 0.1, 33.53], [1.84, 2.77, 33.53], [4.71, 4.33, 32.64], [3.18, 1.43, 31.61], [0.51, 1.42, 31.61], [1.83, 2.87, 31.55], [1.86, 5.77, 31.55], [0.51, 4.34, 31.47], [3.17, 4.3, 31.43], [4.73, 1.39, 30.37], [1.84, 5.6, 29.45], [1.8, 3.03, 29.56], [3.3, 4.27, 29.47], [0.34, 4.37, 29.55], [4.8, 3.01, 29.1], [4.67, 5.55, 29.31], [1.78, 1.43, 28.33], [4.82, 2.5, 27.13], [2.97, 2.41, 27.24], [0.25, 1.13, 27.2]], "relaxed_positions_A": [[3.0, 0.22, 7.16], [5.65, 3.11, 7.16], [3.24, 2.73, 7.02], [5.4, 5.62, 7.02], [1.18, 1.71, 8.78], [1.71, 4.6, 8.78], [0.01, 0.02, 9.02], [2.87, 2.91, 9.02], [4.58, 4.08, 9.3], [4.07, 1.19, 9.3], [2.9, 5.63, 11.12], [5.74, 2.74, 11.12], [2.5, 2.99, 11.1], [0.39, 0.1, 11.1], [4.14, 1.26, 12.84], [4.5, 4.15, 12.84], [2.88, 2.89, 13.13], [0.0, 0.0, 13.13], [1.62, 4.52, 13.42], [1.26, 1.63, 13.42], [2.85, 0.14, 15.17], [0.03, 3.03, 15.17], [3.27, 2.81, 15.17], [5.37, 5.7, 15.17], [1.26, 1.63, 16.91], [1.62, 4.52, 16.91], [0.0, 0.0, 17.2], [2.88, 2.89, 17.2], [4.5, 4.15, 17.5], [4.14, 1.26, 17.5], [2.91, 5.64, 19.24], [5.73, 2.75, 19.24], [2.49, 2.97, 19.24], [0.39, 0.08, 19.24], [4.15, 1.28, 21.1], [4.5, 4.16, 20.91], [2.87, 2.9, 21.26], [0.01, 5.75, 21.29], [1.64, 4.54, 21.47], [1.27, 1.62, 21.58], [2.89, 0.06, 23.28], [5.71, 2.94, 23.3], [3.28, 3.14, 23.28], [5.42, 5.51, 23.35], [1.41, 1.54, 24.74], [1.73, 4.58, 25.15], [0.08, -0.01, 25.37], [2.76, 2.87, 25.22], [4.85, 4.0, 25.97], [4.32, 1.41, 25.21], [1.99, 5.58, 46.65], [3.46, 2.55, 46.14], [2.72, 4.15, 46.06], [2.05, 1.19, 45.39], [0.22, 4.1, 44.42], [3.39, 4.28, 44.24], [4.84, 5.55, 44.04], [4.65, 2.69, 44.4], [3.47, 1.18, 44.0], [0.31, 1.27, 44.28], [1.73, 4.21, 43.14], [4.77, 2.63, 42.24], [4.83, -0.04, 42.13], [0.45, 1.35, 42.09], [3.34, 1.3, 42.06], [1.87, -0.01, 41.97], [1.88, 2.65, 41.97], [4.76, 4.14, 41.01], [3.21, 1.32, 40.08], [0.55, 1.31, 40.08], [1.88, 2.76, 39.96], [1.88, 5.65, 39.96], [0.55, 4.2, 39.84], [3.21, 4.21, 39.84], [4.76, 1.32, 38.89], [1.88, 5.54, 37.95], [1.89, 2.87, 37.95], [3.32, 4.21, 37.83], [0.44, 4.21, 37.83], [4.77, 2.87, 37.71], [4.76, 5.54, 37.71], [1.88, 1.32, 36.76], [0.33, 4.21, 35.82], [3.43, 4.2, 35.82], [4.76, 5.65, 35.7], [4.76, 2.76, 35.7], [3.43, 1.31, 35.58], [0.33, 1.32, 35.57], [1.88, 4.21, 34.63], [4.76, 2.65, 33.69], [4.77, -0.01, 33.69], [0.44, 1.32, 33.56], [3.32, 1.32, 33.57], [1.89, -0.02, 33.44], [1.88, 2.65, 33.44], [4.73, 4.21, 32.53], [3.22, 1.32, 31.54], [0.54, 1.31, 31.54], [1.86, 2.76, 31.47], [1.91, 5.66, 31.44], [0.55, 4.24, 31.4], [3.2, 4.19, 31.33], [4.77, 1.28, 30.27], [1.88, 5.49, 29.35], [1.81, 2.91, 29.52], [3.32, 4.12, 29.33], [0.36, 4.27, 29.47], [4.84, 2.89, 29.06], [4.68, 5.43, 29.24], [1.84, 1.35, 28.26], [4.84, 2.41, 27.01], [2.98, 2.53, 27.26], [0.28, 1.05, 27.19]], "largest_force_eV_per_A": 0.099}, "notes_on_the_results": {"warnings": ["ZnGa₂O₄'s bare levels, and so the dipole, are those of its partly filled plane, and may be far from a real surface's. So may the line-up, where the crystals hardly bond.", "The joined cell has rearranged, moving an atom of O in ZnGa₂O₄ by 1.3 Å, and another search could end elsewhere.", "Alone, the slab of ZnGa₂O₄ has rearranged, moving an atom of O by 1.6 Å. Its bare levels are that slab's, and the work is measured against it."]}, "run_times": ["structure search with the learned potential PET-MAD and D3 (113 atoms): 313 s on 16 vCPUs (Intel Xeon).", "r²SCAN+rVV10 potentials and edges of a bulk crystal in our DFT code, 2 runs (14 to 20 atoms): 4 to 13 s each on 16 vCPUs (AMD EPYC).", "HSE06 band edges of a bulk crystal in our DFT code (20 atoms): 32 s on 60 vCPUs (AMD EPYC).", "HSE06 band edges of a bulk crystal in our DFT code (14 atoms): 18 s on 16 vCPUs (Intel Xeon).", "r²SCAN+rVV10 relaxation of a slab in our DFT code, 7 runs (50 to 113 atoms): 50 to 1,124 s each on 16 vCPUs (AMD EPYC, Intel Xeon).", "r²SCAN+rVV10 single point of a slab in our DFT code, 7 runs (50 to 113 atoms): 36 to 137 s each on 16 vCPUs (AMD EPYC, Intel Xeon)."]}